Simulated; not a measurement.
{"formula": "Ti3NiGa2N", "space_group": "Fd-3m", "property": "magnetic ground state among collinear orders", "method": {"name": "r²SCAN", "program": "dft", "known_error": "On metals of V to Ni other than oxides and halides in our tests, it told rightly whether a magnet has a net moment or is an antiferromagnet in 82 of 96, made strong magnets' net moments 14% too large on average, and gave moments to 13 of 22 that have no magnetic order. Its competing phases and elements may have used any of our builds. Put on one zero, their energies agreed within 0.13 meV per atom in nine of ten, but about one magnetic run in fifty ended in another state."}, "structure": {"origin_choice": 2, "cell": {"a": 11.263}, "sites": [["Ti", "48f", 0.4383, 0.125, 0.125], ["Ni", "16c", 0, 0, 0], ["Ga", "32e", 0.2092, 0.2092, 0.2092], ["N", "16d", 0.5, 0.5, 0.5]], "relaxed_in": "r²SCAN", "starting_structure": "a guess, made by putting other elements into another crystal's structure, and relaxing or resizing it with learned potentials"}, "values": {"magnetic_order": "none", "kind_of_order_is_decided_in_this_method": true, "net_moment_μB_per_formula_unit": 0.0}, "ground_state": {"method": "r²SCAN", "program": "dft", "energy_above_hull_meV_per_atom": 0}, "notes_on_the_results": {"notes": ["No lower state came from starting with parallel spins."]}}